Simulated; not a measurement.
{"formula": "Rh7Pt5", "space_group": "C2/m", "property": "orbital make-up of the electronic states", "method": {"name": "r²SCAN, with Löwdin's projections of the states", "program": "our DFT code", "known_error": "In our tests on 61 crystals, our DFT code and VASP agreed within 0.05 eV on a centre and 1 point on a share nine times in ten, but another choice of orbitals often changes a share by 10 to 60% of itself, and typically moves a centre by 0.1 eV, or by 0.3 for an early metal's d and 0.7 for a metal's p."}, "notes": ["Our DFT code projects the states on free atoms' orbitals, made orthogonal by Löwdin's method, and our own script averages over energy, so counts and shares are approximate.", "A shell's centre is the mean energy of the middle 80% of its filled states, over all its element's atoms, and its marks are the means around their 10% and 90% points. Its count includes its share of the bonds, so a formally empty shell has one too.", "Energies are from the Fermi level, and states are counted down to −12 eV. A shell may have gaps between its marks, so its centre is a mean and needn't be a level. Weight in a distant band can pull a mark far out, and the centre too.", "Densities of states are of both spins, and are converged to about 5%, except beside narrow peaks and in dips. Those at the Fermi level are averaged over about 0.1 eV, so beside a steep edge they take in its tail.", "The rest of the states lies in shells that aren't named, such as most elements' outer s, or in no orbital, as between the atoms. Most metals' empty p shells aren't projected on, so their neighbours' counts and shares take in part of that weight.", "These states are calculated without spin–orbit coupling, which would split Pt 5d."], "caution": "The crystal's structure or ground state is in some doubt; see the notes after the results.", "values": {"filled_shells": {"Rh 4d": {"electrons_per_atom": 8.2, "centre_eV": -2.95, "lower_mark_eV": -5.8, "upper_mark_eV": -0.6}, "Pt 5d": {"electrons_per_atom": 8.8, "centre_eV": -3.9, "lower_mark_eV": -6.1, "upper_mark_eV": -1.0}}, "states_at_the_fermi_level_per_eV_per_atom": 1.53, "mean_states_per_eV_per_atom_in_ranges_from_the_fermi_level": {"−1.5 to 0 eV": 1.22, "−0.3 to 0 eV": 1.35, "0 to 0.3 eV": 1.89, "0 to 1.5 eV": 0.87}, "shares_at_the_fermi_level_percent": {"Rh 4d": 66, "Pt 5d": 31, "the rest": 3}, "states_at_the_fermi_level_per_eV_per_atom_of_its_element": {"Rh 4d": 1.73, "Pt 5d": 1.13}}, "structure": {"cell": {"a": 11.591, "b": 3.853, "c": 8.632, "beta": 116.58}, "sites": [["Rh", "2a", 0, 0, 0], ["Rh", "4i", 0.0832, 0, 0.7465], ["Rh", "4i", 0.1683, 0, 0.5005], ["Rh", "4i", 0.2516, 0, 0.2532], ["Pt", "2d", 0, 0.5, 0.5], ["Pt", "4i", 0.3336, 0, 1.0001], ["Pt", "4i", 0.415, 0, 0.7478]], "relaxed_in": "r²SCAN", "starting_structure": "a guess, made by putting other elements into another crystal's structure, and relaxing or resizing it with learned potentials"}, "ground_state": {"method": "r²SCAN", "program": "our DFT code", "energy_above_hull_meV_per_atom": 3, "magnetic_order": "none"}, "notes_on_the_results": {"notes": ["Within 1.5 eV of the Fermi level the density of states, per eV and atom and averaged over about 0.1 eV, is highest (1.97) at +0.20 eV. Within 1.5 eV of the Fermi level it is lowest (0.24) at +1.10 eV.", "The remaining notes are on the crystal's structure and ground state.", "Learned potentials relaxed some other structures of this formula and put them higher, and DFT didn't calculate them, so one may still be lower."]}, "run_times": {"this_property": ["Our DFT code, r²SCAN single point with density of states (12 atoms, 10×10×10 k-mesh, 19×19×19 k-mesh for the density of states): 4.5 min on 16 vCPUs (AMD EPYC)."]}}